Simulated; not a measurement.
{"formula": "Ni2RhTe4", "space_group": "Imma", "property": "orbital make-up of the electronic states", "method": {"name": "r²SCAN, with Löwdin's projections of the states", "program": "our DFT code", "known_error": "In our tests on 61 crystals, our DFT code and VASP agreed within 0.05 eV on a centre and 1 point on a share nine times in ten, but another choice of orbitals often changes a share by 10 to 60% of itself, and typically moves a centre by 0.1 eV, or by 0.3 for an early metal's d and 0.7 for a metal's p."}, "notes": ["Our DFT code projects the states on free atoms' orbitals, made orthogonal by Löwdin's method, and our own script averages over energy, so counts and shares are approximate.", "A shell's centre is the mean energy of the middle 80% of its filled states, over all its element's atoms, and its marks are the means around their 10% and 90% points. Its count includes its share of the bonds, so a formally empty shell has one too.", "Energies are from the Fermi level, and states are counted down to −12 eV, or −17 for Te 5s and Te 5p. A shell may have gaps between its marks, so its centre is a mean and needn't be a level. Weight in a distant band can pull a mark far out, and the centre too.", "Densities of states are of both spins, and are converged to about 5%, except beside narrow peaks and in dips. Those at the Fermi level are averaged over about 0.1 eV, so beside a steep edge they take in its tail.", "The rest of the states lies in shells that aren't named, such as most elements' outer s, or in no orbital, as between the atoms. Most metals' empty p shells aren't projected on, so their neighbours' counts and shares take in part of that weight.", "These states are calculated without spin–orbit coupling, which would split Te 5p."], "values": {"filled_shells": {"Ni 3d": {"electrons_per_atom": 8.9, "centre_eV": -2.19, "lower_mark_eV": -3.8, "upper_mark_eV": -1.0}, "Rh 4d": {"electrons_per_atom": 8.3, "centre_eV": -2.96, "lower_mark_eV": -5.1, "upper_mark_eV": -1.4}, "Te 5s": {"electrons_per_atom": 1.8, "centre_eV": -11.97, "lower_mark_eV": -13.0, "upper_mark_eV": -8.5}, "Te 5p": {"electrons_per_atom": 4.2, "centre_eV": -3.78, "lower_mark_eV": -5.9, "upper_mark_eV": -1.1}}, "states_at_the_fermi_level_per_eV_per_atom": 0.52, "mean_states_per_eV_per_atom_in_ranges_from_the_fermi_level": {"−1.5 to 0 eV": 0.69, "−0.3 to 0 eV": 0.48, "0 to 0.3 eV": 0.59, "0 to 1.5 eV": 0.57}, "shares_at_the_fermi_level_percent": {"Te 5p": 51, "Ni 3d": 33, "Rh 4d": 9, "Te 5s": 2, "the rest": 5}, "states_at_the_fermi_level_per_eV_per_atom_of_its_element": {"Ni 3d": 0.6, "Rh 4d": 0.32, "Te 5s": 0.023, "Te 5p": 0.46}}, "structure": {"cell": {"a": 7.604, "b": 7.638, "c": 10.752}, "sites": [["Ni", "4c", 0.25, 0.25, 0.25], ["Ni", "4e", 0, 0.25, 0.6252], ["Rh", "4a", 0, 0, 0], ["Te", "8h", 0, 0.017, 0.2456], ["Te", "8i", 0.2383, 0.25, 0.01]], "relaxed_in": "r²SCAN", "starting_structure": "a guess, made by putting other elements into another crystal's structure, and relaxing or resizing it with learned potentials"}, "ground_state": {"method": "r²SCAN", "program": "our DFT code", "energy_above_hull_meV_per_atom": 3, "magnetic_order": "none"}, "notes_on_the_results": {"notes": ["Within 1.5 eV of the Fermi level the density of states, per eV and atom and averaged over about 0.1 eV, is highest (1.26) at the lower end of that range. Within 1.5 eV of the Fermi level it is lowest (0.18) at −0.45 eV."]}, "run_times": {"this_property": ["Our DFT code, r²SCAN single point with density of states (14 atoms, 7×7×7 k-mesh, 12×12×12 k-mesh for the density of states): 77 s on 16 vCPUs (AMD EPYC)."]}}